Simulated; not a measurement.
{"material": "amorphous Si₆₁Y₂₄Ta₈Ti₇ oxide", "family": "silicate, aluminate and oxynitride glasses", "design": {"Al": 0, "Mg": 0, "Sr": 0, "La": 0, "Y": 24, "Sc": 0, "Ta": 8, "Ti": 7, "nitrogen": 0}, "nominal_atomic_percent": {"Si": 20.89, "Y": 8.22, "Ta": 2.74, "Ti": 2.4, "O": 65.75}, "method": "One small cell of this glass, which a learned potential quenched from the melt. r²SCAN in the DFT code relaxed the atoms without spin, in a cell whose volume the potential had set, and HSE06 was run on the result. A gap lies between a cell's highest filled and lowest empty levels at Γ, so tail and defect states count. The formation energy is from the elements' crystals and O₂ and N₂ molecules, with no correction. The quench is many orders of magnitude faster than any real melt's, and the glass has no hydrogen or pores, so a deposited film may be denser or lighter. This composition may crystallise or unmix when it is really melted.", "check_against_measurements": "None of these values has been checked against measurements.", "atoms_in_the_cell": {"O": 52, "Si": 17, "Ta": 2, "Ti": 2, "Y": 6}, "shows_crystalline_order": false, "formation_energy_ev_per_atom": -3.128, "r2scan_gap_ev": 3.251, "hse06_gap_ev": 4.59, "relaxation": {"converged": true, "steps": 14, "energy_change_ev": -0.238, "largest_force_left_ev_per_angstrom": 0.033}, "structure_from_the_learned_potential": {"cubic_cell_side_angstrom": 10.447, "positions_angstrom": {"O": [[8.929, 0.674, 6.791], [1.783, 4.502, 9.863], [8.017, 6.403, 2.775], [8.186, 3.425, 9.79], [5.121, 8.645, 1.929], [2.466, 2.554, 3.558], [6.117, 9.452, 4.781], [9.493, 5.164, 5.762], [9.844, 8.166, 3.767], [5.076, 7.264, 9.122], [8.727, 1.606, 1.648], [7.763, 4.856, 7.559], [5.701, 4.082, 8.807], [8.6, 7.299, 7.258], [6.689, 4.158, 3.895], [2.773, 7.707, 8.112], [4.521, 0.49, 6.271], [9.043, 9.825, 8.926], [1.149, 6.326, 6.751], [3.351, 3.446, 7.92], [5.453, 6.35, 3.211], [7.167, 6.283, 5.303], [0.93, 8.976, 6.675], [1.452, 2.002, 9.134], [1.376, 9.146, 1.945], [6.36, 0.442, 1.167], [4.819, 2.256, 4.066], [7.186, 1.191, 9.044], [1.349, 4.516, 4.832], [2.089, 6.849, 0.653], [7.258, 1.8, 4.92], [6.755, 9.783, 7.324], [4.359, 5.724, 7.098], [2.274, 7.632, 4.024], [5.426, 3.47, 6.214], [1.507, 10.038, 9.886], [10.17, 0.394, 3.573], [3.286, 1.514, 0.559], [6.985, 8.409, 0.255], [7.782, 9.08, 2.578], [4.725, 8.245, 6.529], [0.391, 7.678, 9.018], [3.932, 4.944, 0.94], [0.781, 1.416, 1.236], [7.319, 5.855, 10.012], [0.788, 3.87, 7.414], [10.343, 2.995, 3.168], [2.844, 10.152, 4.119], [1.679, 4.607, 2.118], [6.144, 3.107, 1.094], [9.684, 7.766, 1.078], [1.853, 1.424, 6.197]], "Si": [[8.261, 5.962, 6.474], [2.349, 5.255, 0.763], [6.843, 5.778, 3.793], [1.87, 3.514, 8.575], [7.962, 0.194, 8.038], [0.577, 4.952, 6.186], [4.743, 4.19, 7.495], [10.153, 1.548, 2.432], [6.135, 2.921, 4.83], [6.522, 9.333, 1.472], [7.267, 4.545, 9.065], [1.837, 1.083, 0.076], [5.537, 9.662, 6.279], [8.871, 7.8, 2.523], [4.261, 7.223, 7.77], [1.317, 3.712, 3.44], [1.239, 7.686, 7.589]], "Ta": [[7.365, 1.967, 0.378], [3.229, 1.263, 5.008]], "Ti": [[1.029, 8.327, 0.371], [1.179, 8.953, 3.717]], "Y": [[5.508, 6.623, 0.653], [4.378, 8.14, 3.92], [8.232, 10.422, 4.69], [8.546, 7.683, 9.364], [0.517, 0.355, 7.681], [4.2, 2.873, 1.905]]}}, "structure_relaxed_by_dft": {"cubic_cell_side_angstrom": 10.447, "positions_angstrom": {"O": [[8.954, 0.757, 6.839], [1.753, 4.52, 9.887], [8.142, 6.333, 2.777], [8.11, 3.354, 9.685], [5.163, 8.594, 1.921], [2.361, 2.415, 3.617], [6.045, 9.476, 4.71], [9.546, 5.174, 5.707], [9.937, 8.122, 3.789], [5.144, 7.317, 9.049], [8.62, 1.892, 1.608], [7.76, 4.792, 7.442], [5.687, 4.193, 8.781], [8.655, 7.253, 7.244], [6.752, 4.101, 3.912], [2.795, 7.752, 8.114], [4.513, 0.499, 6.287], [8.998, 9.866, 8.92], [1.174, 6.342, 6.756], [3.332, 3.491, 7.953], [5.563, 6.265, 3.142], [7.217, 6.29, 5.258], [0.923, 8.974, 6.675], [1.41, 2.021, 9.162], [1.413, 9.121, 2.041], [6.467, 0.377, 1.185], [4.761, 2.291, 4.066], [7.03, 1.142, 9.002], [1.429, 4.507, 4.853], [2.007, 6.821, 0.746], [7.155, 1.771, 5.013], [6.845, 9.785, 7.16], [4.316, 5.764, 7.065], [2.361, 7.473, 3.976], [5.382, 3.519, 6.207], [1.444, 10.079, 9.977], [9.916, 0.549, 3.539], [3.188, 1.585, 0.648], [7.067, 8.339, 0.293], [7.793, 9.002, 2.653], [4.741, 8.261, 6.488], [0.435, 7.727, 9.046], [3.968, 5.031, 0.835], [0.657, 1.47, 1.261], [7.428, 5.839, 9.899], [0.784, 3.897, 7.431], [10.305, 3.144, 3.143], [2.824, 10.037, 4.226], [1.926, 4.46, 2.154], [5.992, 3.079, 1.0], [9.717, 7.815, 1.105], [1.844, 1.374, 6.236]], "Si": [[8.302, 5.942, 6.434], [2.377, 5.254, 0.761], [6.944, 5.712, 3.764], [1.849, 3.523, 8.601], [7.925, 0.24, 8.019], [0.615, 4.959, 6.187], [4.709, 4.24, 7.488], [10.003, 1.699, 2.425], [6.081, 2.917, 4.842], [6.579, 9.27, 1.499], [7.289, 4.532, 8.96], [1.756, 1.132, 0.139], [5.528, 9.686, 6.23], [8.922, 7.776, 2.574], [4.277, 7.256, 7.738], [1.332, 3.669, 3.478], [1.258, 7.698, 7.613]], "Ta": [[7.254, 1.971, 0.329], [3.181, 1.202, 5.041]], "Ti": [[1.015, 8.339, 0.473], [1.288, 8.792, 3.827]], "Y": [[5.615, 6.593, 0.531], [4.509, 8.025, 3.898], [8.197, 0.003, 4.766], [8.621, 7.703, 9.342], [0.478, 0.315, 7.759], [4.086, 2.977, 1.957]]}}, "run_times": ["a learned potential's quench at 7 K/ps in LAMMPS, 4 melts to a run, 4 runs (400 atoms): 4,087 to 4,339 s each on 4 vCPUs (AMD EPYC).", "a learned potential's quench of 6 small cells in LAMMPS (79 atoms): 238 s on 4 vCPUs (AMD EPYC).", "r²SCAN relaxation, 6 runs (79 to 82 atoms): 67 to 115 s each on 16 vCPUs (AMD EPYC).", "r²SCAN single point, 6 runs (79 to 82 atoms): 7 to 21 s each on 16 vCPUs (AMD EPYC, Intel Xeon).", "HSE06 single point, 6 runs (79 to 82 atoms): 16 to 23 s each on 16 vCPUs (AMD EPYC, Intel Xeon)."]}